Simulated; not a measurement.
{"reaction": "Al(CH3CH(CH3)O)(CH3)2 + O → Al(CH3CH(CH2)O)(CH3)2 + OH", "what": "Abstraction in the gas: O takes H from C.", "abbreviations": {"CH3CH(CH3)O": "isopropoxide"}, "about": "One reaction of two uncharged molecules in the gas. The first is a precursor for atomic layer or chemical vapour deposition, a fragment of one or the product of its earlier exchanges, and the other a co-reactant, etchant, by-product or radical that it may meet. Such reactions run where doses overlap, and are only analogues of those on a surface. The reaction was listed by rule, so the same pair may react faster in another way, and its molecules may never have been made. Each is taken as a monomer, though some, such as BH3 and many of Al's, dimerise. Formulas show which atoms are joined, and no multiple bonds.", "method": {"program": "PySCF 2.15.1, in Gaussian basis sets with density fitting. Elements beyond Kr have scalar-relativistic core potentials, and lighter ones no relativity.", "search": "The learned potential OrbMol-v2 searched each molecule's shapes, conformers and spins. It sought the path from random guesses with the bonds half made, and by drawing the free molecules together, and followed each saddle down on both sides. Isomers of one complex are taken to interconvert freely.", "structures": "The lowest few forms of each molecule and the lowest path's saddles were relaxed in ωB97X-D3(BJ), in def2-TZVP with def2-SVP on C and H. So were that path's intermediates, and the reactants' complex and the deepest one where the potential binds them by over 34 kJ/mol, in one whole spin. That functional also gave the harmonic vibrations (by finite differences), the dipoles, the Mayer bond orders and the Hirshfeld charges, whose free atoms are spherical, spin-restricted Hartree–Fock ones.", "energies": "Single points on those structures in def2-TZVPD, with no counterpoise correction. ωB97M-V is the main method, and each molecule has the spin that is lowest in it. Open shells are unrestricted, and so is a singlet saddle, pair's complex or molecule with a partly filled d shell, where ωB97X-D3(BJ) finds that lower. Those states were tested for stability only in that functional, from which the others start. The d⁰ molecules of Cr, Ru and Os were tested too, unless a doubt says otherwise, but are taken as open shells only where all four functionals prefer that by 8 kJ/mol or more, since exact exchange favours it. Other singlet molecules are restricted and untested. r²SCAN has no exact exchange, and usually puts barriers too low. Spin–orbit coupling is left out, but for the levels of free O, OH and halogen atoms, which are from separate first-order PBE0 runs in our DFT code.", "CCSD(T)": "On restricted Hartree–Fock orbitals with a frozen core, in def2-TZVPP, plus MP2's change on going to def2-QZVPP. It isn't extrapolated to a complete basis. Transition metals' outer s and p shells, and the d shells of Ga to Br and In to I, are correlated in these valence bases with no counterpoise correction, which overbinds their saddles and complexes (by up to 26 kJ/mol, or 39%, in a few tests in MP2).", "thermal_terms": "Ideal gases at 1 bar, of rigid rotors with unscaled harmonic vibrations, each in one conformer. The entropy of modes under about 100 cm⁻¹ is damped by Grimme's formula. All the methods share these terms.", "rates": "Transition-state theory from the free reactants over each saddle, with Eckart's tunnelling. That is in series with their meeting, as hard spheres 5 Å across, and with the products' parting, by detailed balance with such a meeting (or for a single product, with its falling apart at kT/h). They're forward rates, in the limit of high pressure, with any complex in a steady state. An error of 10 kJ/mol changes one eightfold at 300 °C. The shared entropies' error can be tenfold too, and isn't in the spread."}, "known_errors": ["Against measurements on small molecules, ωB97M-V missed three of our five marks. Its reaction enthalpies are off by 7 kJ/mol on average (8%) in 27 cases with no transition metal, which passed, and by 20 (24%) in 14 with one, which missed. Its 16 rates of abstraction are off threefold on average, which passed. Its 12 other rates are off twentyfold, and their changes between like cases by 106%, which missed. The worst are its only two of transition metals: Ti(NMe2)4 with NH3 is ten million times too slow, for no known reason, and Fe(CO)4 with H2, which changes spin, 20,000 times too fast. Its 20 activation energies are off by 7 kJ/mol (42%), which missed. In that order CCSD(T), which lacks that Ti case, is off by 6%, 16%, elevenfold, eightfold and 21%. Four more cases have no calculated rate. Nearly all the rates are of silanes and germanes, and none is of Mo, W, Ru, Rh or Ir, nor of an exchange between centres, a silylation, an addition to an oxo or a transfer of O.", "In 47 random cases with a rate, most of them small, a separate search from other random starts gave one over ten times higher in 1 (2%), by 300,000 times, and over ten times lower in 2.", "DFT refines only the potential's lowest saddle for a stage, unless that fails. "], "molecules": {"Al(CH3CH(CH3)O)(CH3)2": {"spin": "singlet", "reacting_bonds": ["C–H 1.10 Å, order 0.97"], "charges_e": ["Al +0.61", "C -0.12"], "dipole_D": 0.99, "symmetry_number": 1}, "O": {"spin": "triplet", "dipole_D": 0.0, "symmetry_number": 1}, "Al(CH3CH(CH2)O)(CH3)2": {"spin": "doublet", "charges_e": ["Al +0.60"], "dipole_D": 1.06, "symmetry_number": 1}, "OH": {"spin": "doublet", "reacting_bonds": ["O–H 0.98 Å, order 0.99"], "charges_e": ["O -0.17"], "dipole_D": 1.75, "symmetry_number": 1}}, "reaction_enthalpy_at_298_K_kJ_mol": {"ωB97M-V": -1.0, "PW6B95-D3(BJ)": -0.7, "PBE0-D3(BJ)": -8.5, "r²SCAN-D4": -26.4, "CCSD(T)": 5.0, "range": "31.4 kJ/mol, 377% of their mean size", "signs": "differ"}, "of_which_zero_point_kJ_mol": -16.9, "reaction_entropy_at_298_K_J_mol_K": 22.9, "ωB97M-V_reaction_free_energy_at_1_bar_kJ_mol": {"100 °C": -9.7, "200 °C": -12.6, "300 °C": -15.6, "400 °C": -18.7}, "paths": [{"whole_spin": "triplet", "tries": 224, "path": "The lowest found. A lower one may exist.", "stages": [{"saddle_between": "the reactants' complex and the products' complex, by descents on the potential, whose saddle is like this one", "imaginary_mode_cm-1": "1363i", "enthalpy_over_the_free_reactants_at_298_K_kJ_mol": {"ωB97M-V": -130.1, "PW6B95-D3(BJ)": -145.9, "PBE0-D3(BJ)": -149.7, "r²SCAN-D4": -191.0, "range": "60.9 kJ/mol, 40% of their mean size", "signs": "agree"}, "of_which_zero_point_kJ_mol": -14.1, "entropy_at_298_K_J_mol_K": -143.7, "parting": ["C–H 1.25 Å, order 0.63"], "forming": ["O–H 1.29 Å, order 0.36"], "other_bonds_between_the_two": ["Al–O 1.74 Å, order 1.14"], "charge_on_the_first_reactants_atoms_e": 0.37, "spin_on_them": 1.43, "structure_Å": "Al 0.00 0.00 0.00; C -1.21 -1.12 -1.05; H -2.21 -0.67 -1.13; H -1.31 -2.12 -0.61; H -0.80 -1.23 -2.06; C -1.49 -0.01 1.96; H -1.88 0.99 1.75; H -0.67 -0.12 2.67; H -2.13 -0.88 1.76; C 0.79 2.88 1.73; H 0.71 2.01 2.40; H -0.18 3.40 1.72; H 1.55 3.56 2.15; C 1.17 2.43 0.32; H 1.33 3.34 -0.30; C 2.46 1.62 0.31; H 2.85 1.44 -0.70; H 2.16 0.48 0.71; H 3.24 1.98 0.99; O 0.11 1.70 -0.27; O 1.44 -0.59 0.79"}], "lowest_complexes_found": [{"what": "the products' complex", "enthalpy_over_the_free_reactants_at_298_K_kJ_mol": {"ωB97M-V": -214.2, "PW6B95-D3(BJ)": -219.1, "PBE0-D3(BJ)": -222.4, "r²SCAN-D4": -259.9, "range": "45.7 kJ/mol, 20% of their mean size", "signs": "agree"}, "entropy_at_298_K_J_mol_K": -112.1, "parting": ["C–H 2.79 Å, order 0.02"], "forming": ["O–H 0.96 Å, order 0.93"], "other_bonds_between_the_two": ["Al–O 1.72 Å, order 1.19"], "charge_on_the_first_reactants_atoms_e": 0.43, "spin_on_them": 1.96}, {"what": "the reactants' complex", "enthalpy_over_the_free_reactants_at_298_K_kJ_mol": {"ωB97M-V": -145.9, "PW6B95-D3(BJ)": -154.8, "PBE0-D3(BJ)": -152.7, "r²SCAN-D4": -186.3, "range": "40.4 kJ/mol, 25% of their mean size", "signs": "agree"}, "entropy_at_298_K_J_mol_K": -120.7, "parting": ["C–H 1.10 Å, order 0.95"], "forming": ["O–H 2.68 Å, order 0.00"], "other_bonds_between_the_two": ["Al–O 1.76 Å, order 1.06"], "charge_on_the_first_reactants_atoms_e": 0.3, "spin_on_them": 1.04}]}], "rates": {"°C": [100, 200, 300, 400], "log10_rate_constant_cm3_per_molecule_and_s": {"ωB97M-V": [-9.2, -9.2, -9.2, -9.1], "PW6B95-D3(BJ)": [-9.3, -9.2, -9.2, -9.1], "PBE0-D3(BJ)": [-9.2, -9.2, -9.1, -9.1], "r²SCAN-D4": [-9.2, -9.2, -9.1, -9.1], "range": [0.1, 0.0, 0.1, 0.0]}, "ωB97M-V_log10_chance_per_collision": [0.0, 0.0, 0.0, 0.0], "ωB97M-V_limited_at_300_°C_by": "the reactants' meeting, so this is only a ceiling, and the need to line up can make the real rate far lower", "ωB97M-V_tunnelling_factor_at_the_highest_saddle": [1.0, 1.0, 1.0, 1.0]}, "doubts": ["Some of these results are doubtful; see the notes after them."], "notes_on_the_results": {"doubts": ["Its highest saddle lies below the free reactants in electronic energy, where transition-state theory overstates the rate. No barrier was sought on the way into the complex before it.", "At 100 °C and 1 bar a complex's free energy in ωB97M-V is 163 kJ/mol under both the free reactants' and the products'. So once collisions have cooled it the pair can be held there, and the products may come far more slowly than this rate, which counts only free reactants."]}, "run_times": ["search over shapes, conformers and spins, with the learned potential OrbMol-v2, 3 runs (2 to 20 atoms): 9 to 82 s each on 4 vCPUs (AMD EPYC, Intel Xeon).", "ωB97X-D3(BJ) relaxations and vibrations, and single points in four functionals, in PySCF, 2 runs (19 to 20 atoms): 726 to 1,363 s each on 8 vCPUs (AMD EPYC, Intel Xeon).", "ωB97X-D3(BJ) relaxations and vibrations, and single points in four functionals, in PySCF, 2 runs (1 to 2 atoms): 5 to 7 s each on 4 vCPUs (AMD EPYC).", "search for a reaction's path, with the learned potential OrbMol-v2, 2 runs (21 atoms): 599 to 918 s each on 16 vCPUs (AMD EPYC).", "ωB97X-D3(BJ) saddle search and vibrations, and single points in four functionals, in PySCF (21 atoms): 2,340 s on 8 vCPUs (AMD EPYC).", "ωB97X-D3(BJ) relaxation of a complex, its vibrations, and single points in four functionals, in PySCF, 2 runs (21 atoms): 2,388 to 2,647 s each on 8 vCPUs (AMD EPYC).", "CCSD(T) in a triple-zeta basis, and MP2 in that and a quadruple-zeta one, in PySCF (20 atoms): 2,099 s on 16 vCPUs (Intel Xeon).", "CCSD(T) in a triple-zeta basis, and MP2 in that and a quadruple-zeta one, in PySCF, 2 runs (1 to 2 atoms): 5 s each on 4 vCPUs (AMD EPYC).", "CCSD(T) in a triple-zeta basis, and MP2 in that and a quadruple-zeta one, in PySCF (19 atoms): 10,458 s on 32 vCPUs (AMD EPYC)."]}